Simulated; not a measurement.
{"formula": "Y3Rh9Ga3Si2", "space_group": "P-62m", "property": "plasma frequency and Fermi velocity", "method": {"name": "r²SCAN", "program": "The DFT code and BoltzTraP2 26.3.1", "known_error": "In our tests on 28 metals, its plasma frequencies missed the measured ones by 13% in the median and were mostly too high, most of all in the magnets Fe and FeSn, at 1.7 and 2.6 times the measured."}, "notes": ["BoltzTraP2 interpolated the bands from 504 irreducible k-points. The sums over the Fermi surface are at 300 K, without spin–orbit coupling. The plasma frequency is Drude's, unscreened. All electrons are taken to have one mean free path λ, which isn't calculated. Correlations that make electrons heavier are left out."], "structure": {"cell": {"a": 9.693, "c": 3.281}, "sites": [["Y", "3f", 0.3965, 0, 0], ["Rh", "3g", 0.1623, 0, 0.5], ["Rh", "6k", 0.178, 0.7028, 0.5], ["Ga", "3f", 0.7663, 0, 0], ["Si", "2c", "1/3", "2/3", 0]], "relaxed_in": "r²SCAN", "starting_structure": "a guess, made by putting other elements into another crystal's structure, and relaxing or resizing it with learned potentials"}, "values": {"plasma_frequency_eV": 2.37, "rms_fermi_velocity_1e5_m_per_s": 3.04, "resistivity_times_mean_free_path_1e-16_ohm_m2": 29.7, "lowest_plasma_frequency_eV": 2.04, "highest_plasma_frequency_eV": 2.93, "resistivity_times_mean_free_path_along_best_axis_1e-16_ohm_m2": 17.6, "resistivity_times_mean_free_path_along_worst_axis_1e-16_ohm_m2": 45.0}, "ground_state": {"method": "r²SCAN", "program": "dft", "energy_above_hull_meV_per_atom": 0, "magnetic_order": "none"}, "notes_on_the_results": {"notes": ["The plasma frequency is 2.04 eV in the ab plane and 2.93 along c, with a root mean square of 2.37. On their own k-mesh, these sums have 0.37 states per eV and atom at the Fermi level.", "The resistivity times λ is 45.0 × 10⁻¹⁶ Ω m² in the ab plane and 17.6 along c, with a harmonic mean of 29.7."]}, "run_times": {"this_property": ["r²SCAN single point with band energies, 7 runs (17 atoms, 192 k-points): from 17 s (bands at 40 k-points) to 74 s (bands at 320 k-points) on 16 vCPUs (AMD EPYC), summing to 5.7 min.", "BoltzTraP2, band interpolation and Boltzmann transport, 4 runs (17 atoms, 10 bands): from 3 s (40 irreducible k-points) to 5 s (504 irreducible k-points) on 4 vCPUs (AMD EPYC), summing to 15 s.", "Together these used 91 vCPU-minutes."]}}